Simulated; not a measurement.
{"property": "local vibrational modes of a defect", "host": "tetragonal SrTiO₃", "formula": "SrTiO3", "defect": "Al on a site of Ti paired with an interstitial H", "symbol": "Al_Ti–H_i", "charge": "0", "space_group_of_the_host": "I4/mcm", "series": ["Local modes of an interstitial H paired with another defect, in tetragonal SrTiO₃", "Local modes of Al_Ti–H_i in tetragonal SrTiO₃, by charge", "Local modes of Al_Ti–H_i(0) across hosts"], "method": "Every value is calculated by DFT, and not measured, in the plane-wave PAW program VASP 6.6.1, and is in the meta-GGA r²SCAN unless it's under another method's name. The cell has 70 sites, on the lattice of r²SCAN in our DFT code, with one mean-value k-point, a cutoff of 500 eV and the PAW files Al, H_GW, O_GW_new, Sr_sv_GW and Ti_sv_GW. Each run began with a rough one in PBEsol. The form and spin that it starts from were the lowest at this charge in HSE06, in a search of many sites, shapes and spins in our DFT code, on an earlier build, in which this charge is stable for some Fermi levels. That leaves out states whose carrier spreads into the host's bands. Such a search misses a lower form in about 4% of cases. r²SCAN relaxed that start, and moved each light atom (H#2 and Al#1) by ±0.02 Å along three axes. The other force constants began as the perfect supercell's in r²SCAN, with guessed springs for new bonds. Those that a local mode needs were then calculated, by further moves along it, until at least 95% of it lay along calculated moves. That analysis is by our own code. To compare methods, the screened hybrid HSE06 and the GGAs PBEsol and RPBE were each set to relax the defect in that cell, and to move it there along the highest of those modes, up to three (only the highest of a degenerate set), allowing for a small change in their shape. All keep that one lattice. Each method's own would change its values. A stretch's anharmonic levels solve Schrödinger's equation on r²SCAN's curve along that mode alone. That leaves out its coupling to bends, rotation and the neighbours' own motion, which matters most for H between two atoms or in a strong hydrogen bond. There is no dispersion term, spin–orbit coupling, temperature or zero-point expansion of the lattice.", "lab_check": "For modes of H, r²SCAN passed a check against 43 measured lines, mostly stretches, in Si, Ge, III–V and II–VI compounds and oxides. Taking the anharmonic fundamental where one is given, it was 3.3% off on average and 12% at worst, and its changes between defects in one host were 15% off, with the right sign in all 61 that were over 3%. Ten of those stretches have only a harmonic value, which was 5% too high on average. With the same anharmonic shifts, HSE06 was about 4% off (mostly too high), PBEsol 6% (mostly too low) and RPBE 3%. For modes of heavier atoms, r²SCAN passed a check against 45 measured lines in semiconductors, with none in an oxide. It found no mode for one. Its harmonic values of the rest were 2.0% off on average and 9% at worst, and its changes between defects in one host were 8% off, with the right sign in 269 of the 270 that were over 3%. HSE06 was about 2% off, and PBEsol and RPBE 3 to 4% too low. Over both H and heavier atoms, 45 isotope shifts were 4.6% off. Most of the measured lines were read in abstracts, reviews and tables, and no mode in a gap of the host's bands was among them.", "known_error": "In 95 defects in oxides, nitrides and other crystals with wide gaps, a cell of about twice this size changed local modes by 0.5% on average and 2.6% at most, but for one that relaxed otherwise. A 2×2×2 k-mesh changed those of about 120 defects by 0.2% on average and 3% at most. Harder PAW files at 950 eV changed 115 defects' modes by 0.5% on average and 7% at most. Moving every atom changed three defects' by at most 0.2%. A mode near a band's edge can count as local in one cell and not in another, and one can be missed if it's weakly localised, above all in a gap, or if it lies mostly on a displaced neighbour. Under 1,000 cm⁻¹ HSE06's values, which come from its forces, are now and then rough. ", "definitions": "A local mode here lies outside the perfect crystal's phonon bands (over 1% above their top, or in a gap and 2.5% clear of them), and has at least 30% of its kinetic energy on the light atoms and their neighbours. The defect's other atoms may have modes of their own, which are given apart, and only where they were calculated and lie over 2% above the bands. The point group is that of the atoms within about 3 Å of the defect, to 0.05 Å. Modes that it makes degenerate are given as one, at their mean, since the cell's shape and its k-points can split them, and can lower the point group too. Wavenumbers are harmonic unless they're called anharmonic, and are for each element's commonest isotope. Whether a mode shows in infrared absorption or Raman scattering isn't calculated. A light atom's force constants and own wavenumbers are with every other atom held, along its three principal axes, and aren't lines of a spectrum. Its quartiles are those of the wavenumbers among which its kinetic energy along that axis is shared once all atoms move. Inside the host's bands these are rough, since they rest mostly on the perfect crystal's force constants, and are no sharp lines. A small v is a vacancy.", "notes": ["In r²SCAN the perfect supercell has unstable modes, down to 100i cm⁻¹, so the host may itself distort about the defect."], "structure_in_r²SCAN": {"shape": "One Al lies on a 6-fold site of Ti, with 6 O at 1.87 to 1.94 Å and 1 H at 2.26 Å. One H lies between the sites, with 1 O at 0.97 Å. Those two atoms are 2.26 Å apart.", "point_group": "C1, but within 0.15 Å of Cs", "atoms_Å": {"Al#1": "0.000 0.000 0.000", "H#2": "-0.584 0.573 2.106", "O#3": "0.094 -0.095 1.929", "O#4": "-0.090 0.109 -1.864", "O#5": "1.337 -1.358 -0.048", "O#6": "-1.383 -1.334 0.044", "O#7": "1.377 1.359 0.054", "O#8": "-1.336 1.383 0.245", "Ti#9": "0.009 -0.011 4.167", "Sr#10": "0.031 2.903 2.109", "Sr#11": "-2.921 -0.018 2.104", "O#12": "-1.367 1.349 3.687", "O#13": "-0.114 0.162 5.955"}, "largest_force_left_eV/Å": 0.007}, "electrons_in_r²SCAN": {"net_spin_μB": 0, "least_gap_within_one_spin_at_the_k_point_eV": 2.86, "energies_of_other_net_spins_above_it_unrelaxed_eV": {"2 μB": 2.86}}, "top_of_the_host's_phonon_bands_in_r²SCAN": "837 cm⁻¹, from the force constants of a perfect cell of 130 sites. Those lack the long-range field of the longest longitudinal optical waves, which may lie higher, or in a gap. Without that field a gap among the optical bands can also close, and a mode in it then isn't listed.", "local_modes": [{"r²SCAN_wavenumber_cm⁻¹": 3593, "degeneracy": 1, "lies": "329% above the host's phonon bands", "motion": "It mainly stretches O#3–H#2.", "shares_of_its_kinetic_energy": {"H#2": 0.94, "O#3": 0.06}, "moves_for_a_longest_of_1": {"H#2": "-0.70 0.69 0.15", "O#3": "0.04 -0.04 -0.01"}, "changes_of_bonds_with_those_moves": {"H#2–O#3": 1.06, "H#2–Ti#9": 0.23, "H#2–Sr#10": -0.49, "H#2–Sr#11": -0.51, "Al#1–H#2": 0.5}, "direction_of_H#2's_move": "81° from the c axis", "isotopes_in_r²SCAN": [{"change": "D in place of H at H#2", "wavenumber_cm⁻¹": 2615, "shift_cm⁻¹": -978.6, "ratio_of_H's_to_D's": 1.374}, {"change": "¹⁸O in place of ¹⁶O at O#3", "wavenumber_cm⁻¹": 3582, "shift_cm⁻¹": -11.5}], "anharmonic_in_r²SCAN": {"fundamental_cm⁻¹": 3388, "change_from_the_harmonic_%": -5.7, "first_overtone_cm⁻¹": 6558, "fundamental_with_D_cm⁻¹": 2507, "ratio_of_H's_to_D's": 1.351, "change_in_O#3–H#2_in_Å_and_energy_in_eV": ["-0.253 2.972", "-0.127 0.503", "0.000 0.000", "0.127 0.266", "0.253 0.799", "0.380 1.363", "0.506 1.862"], "notes": ["Of the terms that are left out, the neighbours' giving way to its mean pull would by itself lower it by roughly 3%."]}, "by_method_cm⁻¹": {"r²SCAN": 3593, "HSE06": 3679, "PBEsol": 3304, "RPBE": 3459}, "methods'_range_as_%_of_their_mean": 10.7}, {"r²SCAN_wavenumber_cm⁻¹": 974, "degeneracy": 1, "lies": "16% above the host's phonon bands", "motion": "H#2 moves across its bond to O#3: a bend, or wag.", "shares_of_its_kinetic_energy": {"H#2": 0.97}, "moves_for_a_longest_of_1": {"H#2": "-0.70 -0.71 -0.02"}, "changes_of_bonds_with_those_moves": {"H#2–Sr#10": 0.87, "H#2–Sr#11": -0.86}, "direction_of_H#2's_move": "89° from the c axis", "isotopes_in_r²SCAN": [{"change": "D in place of H at H#2", "no_value": "It then mixes with other modes, or no longer counts as local."}], "by_method_cm⁻¹": {"r²SCAN": 974, "HSE06": 979, "PBEsol": 997, "RPBE": 967}, "methods'_range_as_%_of_their_mean": 3.1}, {"r²SCAN_wavenumber_cm⁻¹": 871, "degeneracy": 1, "lies": "4% above the host's phonon bands, but so near them that the longest longitudinal optical waves, which the cell lacks, may reach it", "motion": "H#2 moves across its bond to O#3: a bend, or wag.", "shares_of_its_kinetic_energy": {"H#2": 0.52, "O#13": 0.15, "Ti#9": 0.05, "O#3": 0.03, "O#12": 0.02}, "moves_for_a_longest_of_1": {"H#2": "-0.10 0.12 -0.99", "O#3": "0.00 0.00 0.06", "O#12": "0.04 -0.04 -0.01", "O#13": "0.00 -0.01 -0.13"}, "changes_of_bonds_with_those_moves": {"H#2–Ti#9": 1.02, "Al#1–H#2": -0.89}, "direction_of_H#2's_move": "9° from the c axis", "isotopes_in_r²SCAN": [{"change": "D in place of H at H#2", "no_value": "It then mixes with other modes, or no longer counts as local."}, {"change": "¹⁸O in place of ¹⁶O at O#13", "wavenumber_cm⁻¹": 866, "shift_cm⁻¹": -5.3}], "by_method_cm⁻¹": {"r²SCAN": 871, "HSE06": 885, "PBEsol": 901, "RPBE": 870}, "methods'_range_as_%_of_their_mean": 3.5}], "light_atoms_in_r²SCAN": [{"atom": "H#2", "neighbours_Å": {"O#3": 0.968, "Ti#9": 2.223, "Sr#10": 2.41, "Sr#11": 2.411}, "nearest_N_O_or_F_that_it_faces": "O#12, at 1.93 Å from it and 2.70 Å from O#3, with an angle of 135° at the H", "principal_axes": [{"axis": "-0.70 0.69 0.15", "force_constant_eV/Å²": 45.1, "own_wavenumber_cm⁻¹": 3489, "quartiles_cm⁻¹": [3590, 3590, 3590]}, {"axis": "0.70 0.71 0.01", "force_constant_eV/Å²": 3.44, "own_wavenumber_cm⁻¹": 963, "quartiles_cm⁻¹": [970, 970, 970]}, {"axis": "0.10 -0.12 0.99", "force_constant_eV/Å²": 2.29, "own_wavenumber_cm⁻¹": 785, "quartiles_cm⁻¹": [730, 870, 870]}], "harmonic_zero_point_energy_saved_by_D_meV": 92}, {"atom": "Al#1", "neighbours_Å": {"O#4": 1.87, "O#5": 1.907, "O#6": 1.922, "O#3": 1.933, "O#7": 1.935, "O#8": 1.938, "H#2": 2.259}, "principal_axes": [{"axis": "-0.02 0.00 1.00", "force_constant_eV/Å²": 20.9, "own_wavenumber_cm⁻¹": 459, "quartiles_cm⁻¹": [360, 460, 530]}, {"axis": "-0.67 0.74 -0.01", "force_constant_eV/Å²": 16.0, "own_wavenumber_cm⁻¹": 402, "quartiles_cm⁻¹": [290, 400, 430]}, {"axis": "0.74 0.67 0.01", "force_constant_eV/Å²": 14.9, "own_wavenumber_cm⁻¹": 387, "quartiles_cm⁻¹": [290, 400, 430]}]}], "bonds_by_method_Å": {"H#2–O#3": {"r²SCAN": 0.968, "HSE06": 0.964, "PBEsol": 0.99, "RPBE": 0.977}, "H#2···O#12": {"r²SCAN": 1.927, "HSE06": 1.93, "PBEsol": 1.836, "RPBE": 1.902}, "mean from Al#1 to O#4, O#5, O#6, O#3, O#7 and O#8": {"r²SCAN": 1.917, "HSE06": 1.924, "PBEsol": 1.924, "RPBE": 1.919}}, "host_crystal": {"primitive_cell_Å": ["-5.5178 0.0000 0.0000", "0.0000 -5.5178 0.0000", "2.7589 2.7589 3.9129"], "supercell_matrices": {"70 sites": [[0, -1, 1], [2, 0, 1], [1, 2, 2]]}}, "run_times": ["r²SCAN relaxation, force constants and local modes, in VASP, in the small cell (71 atoms): 4,924 s on 16 vCPUs (AMD EPYC).", "HSE06 relaxation and displacements, in VASP, in the small cell (71 atoms): 5,759 s on 32 vCPUs (AMD EPYC).", "PBEsol relaxation and displacements, in VASP, in the small cell (71 atoms): 1,416 s on 16 vCPUs (AMD EPYC).", "RPBE relaxation and displacements, in VASP, in the small cell (71 atoms): 1,106 s on 16 vCPUs (AMD EPYC).", "r²SCAN single point at another spin, in VASP, in the small cell (71 atoms): 229 s on 16 vCPUs (Intel Xeon)."]}